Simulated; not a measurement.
{"formula": "RbBa3TaO6", "space_group": "R-3c", "property": "Bader charges", "method": {"name": "r²SCAN, with Bader's analysis of the density", "program": "our DFT code", "known_error": "In our tests on over 100 crystals, our DFT code's and VASP's mean charges of an element differed by 0.01 e in the median, and by about 0.3 e at most, in perchlorates, where our DFT code's match a calculation with all the electrons."}, "notes": ["A Bader charge is not an oxidation state: in a salt it's usually smaller, and in an alloy it also counts how the atoms share the space.", "Our own script averages the atoms' charges, and gives any maximum of the density on a bond between two like atoms of a non-metal or metalloid to those atoms.", "The values leave out spin–orbit coupling.", "The remaining notes are on the crystal's structure and ground state.", "In a wide-gap oxide of Ti, V, Nb, Ta, Mo or W, the gap in r²SCAN is typically 0 to 15% below the measured edge of absorption, by our tests."], "structure": {"cell": {"a": 10.158, "c": 13.215}, "sites": [["Rb", "6a", 0, 0, 0.25], ["Ba", "18e", 0.3576, 0, 0.25], ["Ta", "6b", 0, 0, 0], ["O", "36f", 0.0218, 0.174, 0.4137]], "relaxed_in": "r²SCAN", "starting_structure": "a guess, made by putting other elements into another crystal's structure, and relaxing or resizing it with learned potentials"}, "values": {"mean_charges_e": {"Rb": 0.79, "Ba": 1.56, "Ta": 2.9, "O": -1.39}, "mean_basin_volumes_Å3": {"Rb": 22.9, "Ba": 24.7, "Ta": 9.0, "O": 15.1}}, "ground_state": {"method": "r²SCAN", "program": "our DFT code", "energy_above_hull_meV_per_atom": 0, "magnetic_order": "none"}, "run_times": {"this_property": ["Our DFT code, r²SCAN single point with Bader charges (22 atoms, 108 k-points): 50 s on 4 vCPUs (Intel Xeon)."]}}